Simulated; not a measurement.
{"step": "CH2NH2* → CH2* + NH2*", "face": "Cu(111)", "method": "r²SCAN+rVV10 single points in two plane-wave PAW programs, our DFT code and VASP 6.6.1 (at 600 eV, mostly on its GW or hard potentials, with real-space projectors and from a rough start in RPBE), on a saddle and the minima on its two sides, as rev-vdW-DF2 made them from a learned potential's path. They share the slab of 64 atoms, the k-mesh and the smearing. Both values are without spin, so that they can be compared. rev-vdW-DF2 found no moment at the saddle, though r²SCAN may have a lower, magnetic state. The minima needn't be the lowest states of the reactants and products, and a star marks what is adsorbed. This tests the programs, and says nothing of the functional's own error.", "bonded": {"before": "C to 2 Cu; N to 1 Cu", "top": "C to 3 Cu; N to 2 Cu", "after": "C to 3 Cu; N to 2 Cu"}, "top_above_the_minimum_before_it_eV": {"our DFT code": 1.325, "VASP": 1.328, "difference": "0.003 eV, 0.2% of their mean size"}, "top_above_the_minimum_after_it_eV": {"our DFT code": 0.675, "VASP": 0.67, "difference": "0.005 eV, 0.7% of their mean size"}, "run_times": ["r²SCAN+rVV10 single point on a slab in our DFT code, with a search for lower electronic states, 3 runs (70 atoms): 539 to 1,095 s each on 16 vCPUs (Intel Xeon)."]}